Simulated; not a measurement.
{"series": "Sb clusters on a free monolayer of MoS₂, with one top S in 16 missing", "what_changes": "the number of atoms", "about": "These values are gathered from the members' own records, and the series may have further members that aren't given here. A pair of members is compared in the methods that have both. The methods disagree on it if two put it in opposite orders, each by more than any stated margin, and it's otherwise too close to tell if one is within that margin. Signs are counted likewise. A percentage is null where the mean size is within the margin. Agreement between methods doesn't show that they're right.", "quantities": [{"quantity": "heaped less flat, for the whole cluster (positive if flat is lower), in eV", "methods_and_checks": ["Slab DFT in our DFT code, on the lowest flat and heaped clusters that a search with learned potentials and DFT found. Each semilocal method relaxed those, and any hybrid's or VASP's values are single points. A positive binding is a gain. One that breaks or much stretches a bond of the slab counts as reacted, and is used only where no other was found, or where most clusters react. A cluster is heaped if an atom sits on top of others, or stands over 1.2 Å above one and clearly further from the slab, so an upright one counts. Any other is called flat, and can be tilted, puckered or even three-dimensional. Either may be a saddle. This method missed our own marks against measurements. In r²SCAN+rVV10, dimers' binding on metals had a median error of 47% (0.09 eV; always guessing the measured median gives 34%), too strong in 6 of 14, with the right sign in 10 of 11 changes over 0.1 eV. Lone atoms' binding, nearly all on metals, had a median error of 26% (0.53 eV; always guessing the measured median gives 15%), too strong in 21 of 26, with the right sign in 48 of 62 changes over 0.1 eV. Whether the flat cluster of six is the lower gave the observed wetting in 50 of 59 pairs, and wrongly said 'wets' in 9 and 'does not wet' in 0, while guessing that metals alone are wetted gets 50. No nitride, silica or passivated face was among these. The search can miss a form's lowest cluster, and the slab, its mesh or a sheet's cell can be too small. A search of twice the effort from another seed, on 25 random pairs whose surface mostly stays intact, ended over 0.1 eV lower for 8 of 129 structures and as much higher for 1 (by at most 1.2 eV, or 11% of that one's binding against free atoms). It found 6 forms that the first hadn't, and missed 3. With a denser mesh (and a metal one layer thicker) or a wider sheet, the binding per atom of 12 clusters of four against free atoms moved by at most 0.09 eV (2%). Heaped less flat moved by at most 0.11 eV (10% of its mean size), but for one case whose new search missed the lowest heap, by 2.0 eV."], "members": [{"member": "2 atoms", "note": "Its flat form's atoms differ in height by 1.7 Å, so that form isn't a level layer. Its own record lists doubts.", "r²SCAN+rVV10": -0.17, "PBEsol": 0.14, "rev-vdW-DF2": 0.05, "HSE06+D3(BJ)": -0.1}, {"member": "3 atoms", "note": "Its flat form's atoms differ in height by 1.2 Å, so that form isn't a level layer. Its own record lists doubts.", "r²SCAN+rVV10": -0.8}, {"member": "4 atoms", "note": "Its flat form's atoms differ in height by 1.3 Å, so that form isn't a level layer. Its own record lists doubts.", "r²SCAN+rVV10": -2.25, "HSE06+D3(BJ)": -2.95}], "agreement": {"margin": 0.05, "all methods": {"on_each_member's_sign": {"agree": 1, "disagree": 1}, "on_each_pair's_order": {"agree": 1, "disagree": 0}}, "HSE06+D3(BJ) against r²SCAN+rVV10": {"on_each_member's_sign": {"agree": 2, "disagree": 0}, "on_each_pair's_order": {"agree": 1, "disagree": 0}, "mean_difference": -0.315, "mean_absolute_difference_as_percent_of_the_mean_size": 31.8, "mean_absolute_difference_in_changes_between_members_as_percent_of_their_mean_size": 37.0}}}, {"quantity": "binding of the last atom, against a lone adatom, in eV", "methods_and_checks": ["Slab DFT in our DFT code, on the lowest flat and heaped clusters that a search with learned potentials and DFT found. Each semilocal method relaxed those, and any hybrid's or VASP's values are single points. A positive binding is a gain. One that breaks or much stretches a bond of the slab counts as reacted, and is used only where no other was found, or where most clusters react. A cluster is heaped if an atom sits on top of others, or stands over 1.2 Å above one and clearly further from the slab, so an upright one counts. Any other is called flat, and can be tilted, puckered or even three-dimensional. Either may be a saddle. This method missed our own marks against measurements. In r²SCAN+rVV10, dimers' binding on metals had a median error of 47% (0.09 eV; always guessing the measured median gives 34%), too strong in 6 of 14, with the right sign in 10 of 11 changes over 0.1 eV. Lone atoms' binding, nearly all on metals, had a median error of 26% (0.53 eV; always guessing the measured median gives 15%), too strong in 21 of 26, with the right sign in 48 of 62 changes over 0.1 eV. Whether the flat cluster of six is the lower gave the observed wetting in 50 of 59 pairs, and wrongly said 'wets' in 9 and 'does not wet' in 0, while guessing that metals alone are wetted gets 50. No nitride, silica or passivated face was among these. The search can miss a form's lowest cluster, and the slab, its mesh or a sheet's cell can be too small. A search of twice the effort from another seed, on 25 random pairs whose surface mostly stays intact, ended over 0.1 eV lower for 8 of 129 structures and as much higher for 1 (by at most 1.2 eV, or 11% of that one's binding against free atoms). It found 6 forms that the first hadn't, and missed 3. With a denser mesh (and a metal one layer thicker) or a wider sheet, the binding per atom of 12 clusters of four against free atoms moved by at most 0.09 eV (2%). Heaped less flat moved by at most 0.11 eV (10% of its mean size), but for one case whose new search missed the lowest heap, by 2.0 eV."], "members": [{"member": "2 atoms", "note": "The lone adatom sits in the cell's one vacancy, so a binding against lone adatoms or smaller clusters sets one cluster on one vacancy against parts that each have their own. It's far weaker than the binding of an atom that arrives over the perfect sheet, and a negative value doesn't mean that the atoms repel. Its flat form's atoms differ in height by 1.7 Å, so that form isn't a level layer. Its own record lists doubts.", "r²SCAN+rVV10": -1.67, "PBEsol": -1.88, "rev-vdW-DF2": -1.75, "HSE06+D3(BJ)": -2.05}, {"member": "3 atoms", "note": "The lone adatom sits in the cell's one vacancy, so a binding against lone adatoms or smaller clusters sets one cluster on one vacancy against parts that each have their own. It's far weaker than the binding of an atom that arrives over the perfect sheet, and a negative value doesn't mean that the atoms repel. Its flat form's atoms differ in height by 1.2 Å, so that form isn't a level layer. Its own record lists doubts.", "r²SCAN+rVV10": -0.76, "PBEsol": -0.86, "rev-vdW-DF2": -0.63}, {"member": "4 atoms", "note": "The lone adatom sits in the cell's one vacancy, so a binding against lone adatoms or smaller clusters sets one cluster on one vacancy against parts that each have their own. It's far weaker than the binding of an atom that arrives over the perfect sheet, and a negative value doesn't mean that the atoms repel. Its flat form's atoms differ in height by 1.3 Å, so that form isn't a level layer. Its own record lists doubts.", "r²SCAN+rVV10": -0.08, "PBEsol": -0.22, "rev-vdW-DF2": -0.04}, {"member": "5 atoms", "note": "The lone adatom sits in the cell's one vacancy, so a binding against lone adatoms or smaller clusters sets one cluster on one vacancy against parts that each have their own. It's far weaker than the binding of an atom that arrives over the perfect sheet, and a negative value doesn't mean that the atoms repel. Its flat form's atoms differ in height by 1.0 Å, so that form isn't a level layer. Its own record lists doubts.", "r²SCAN+rVV10": -0.48, "PBEsol": -0.58, "rev-vdW-DF2": -0.55}, {"member": "6 atoms", "note": "The lone adatom sits in the cell's one vacancy, so a binding against lone adatoms or smaller clusters sets one cluster on one vacancy against parts that each have their own. It's far weaker than the binding of an atom that arrives over the perfect sheet, and a negative value doesn't mean that the atoms repel. Its flat form's atoms differ in height by 1.1 Å, so that form isn't a level layer. Its own record lists doubts.", "r²SCAN+rVV10": -0.4, "PBEsol": -0.64, "rev-vdW-DF2": -0.38}], "agreement": {"margin": 0.05, "all methods": {"on_each_member's_sign": {"agree": 4, "disagree": 0, "too_close_to_tell": 1}, "on_each_pair's_order": {"agree": 9, "disagree": 1}}, "PBEsol against r²SCAN+rVV10": {"on_each_member's_sign": {"agree": 5, "disagree": 0}, "on_each_pair's_order": {"agree": 9, "disagree": 1}, "mean_difference": -0.158, "mean_absolute_difference_as_percent_of_the_mean_size": 23.3, "mean_absolute_difference_in_changes_between_members_as_percent_of_their_mean_size": 11.0}, "rev-vdW-DF2 against r²SCAN+rVV10": {"on_each_member's_sign": {"agree": 4, "disagree": 0, "too_close_to_tell": 1}, "on_each_pair's_order": {"agree": 10, "disagree": 0}, "mean_difference": 0.008, "mean_absolute_difference_as_percent_of_the_mean_size": 10.0, "mean_absolute_difference_in_changes_between_members_as_percent_of_their_mean_size": 15.0}}}]}